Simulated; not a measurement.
{"property": "nucleation of a metal on a surface: a small cluster, flat against heaped", "metal": "Sn", "atoms": 6, "substrate": "bare GaAs(110)", "series": ["Sn clusters on bare GaAs(110), by the number of atoms", "Clusters of 6 atoms on bare GaAs(110), by the metal", "Clusters of 6 Sn atoms, by the substrate"], "slab": "The slab was cut from the bulk crystal, with 5 atomic layers and a bare, relaxed back. The lowest 2 are held. Its cell has 60 atoms.", "method": "Plane-wave PAW DFT in our DFT code, with a dipole correction, a 2×2 k-mesh shifted off Γ and 0.03 eV of Gaussian smearing, from which the energies are extrapolated to none. r²SCAN+rVV10 (cutoff 450 eV) chose the structures. PBEsol (420 eV) and rev-vdW-DF2 (420 eV) relaxed those again wherever they give a value, with no wider search. All are on r²SCAN+rVV10's lattice. HSE06+D3(BJ) (420 eV) gives single points on r²SCAN+rVV10's structures. In our DFT code each final energy had a search for lower electronic states with collinear spins, which doesn't try every magnetic order. There is no spin–orbit, zero-point or thermal term, and no vibrations were calculated. The free atom is in each method's lowest state, which needn't be the real atom's.", "search": "The learned potentials PET-MAD-S v1.6.0 and PET-OMat-S v1.0.0 (with D3) and a third one relaxed 550 random, grown and altered starts, and any that split or came within 4.3 Å of its periodic image was dropped. r²SCAN+rVV10 at 450 eV on a 1×1 k-mesh shifted off Γ began to relax 21 of their low structures, and went on with 5, of which 3 had the full settings. A potential also chose some of the relaxations' steps, but every structure here ends on DFT's own forces (at most 0.06 eV/Å, or 0.08 in the other relaxed methods).", "definitions": "A cluster is heaped if an atom sits on top of others, or stands over 1.2 Å above one and clearly further from the slab, so an upright one counts. Any other is called flat, and can be tilted, puckered or even three-dimensional. Either may be a saddle. One under which a bond of the slab has parted counts apart, as reacted. Reactions, alloying and defects weren't searched for. But for their difference, the energies are of the lower of flat and heaped, and a positive binding is a gain.", "known_errors": "This method missed our own marks against measurements. In r²SCAN+rVV10, dimers' binding on metals had a median error of 47% (0.09 eV; always guessing the measured median gives 34%), too strong in 6 of 14, with the right sign in 10 of 11 changes over 0.1 eV. Lone atoms' binding, nearly all on metals, had a median error of 26% (0.53 eV; always guessing the measured median gives 15%), too strong in 21 of 26, with the right sign in 48 of 62 changes over 0.1 eV. Whether the flat cluster of six is the lower gave the observed wetting in 50 of 59 pairs, and wrongly said 'wets' in 9 and 'does not wet' in 0, while guessing that metals alone are wetted gets 50. No nitride, silica or passivated face was among these. A search of twice the effort from another seed, on 25 random pairs of this sort, ended over 0.1 eV lower for 8 of 129 structures and as much higher for 1 (by at most 1.2 eV, or 11% of that one's binding against free atoms). It found 6 forms that the first hadn't, and missed 3. With a denser mesh (and a metal one layer thicker) or a wider sheet, the binding per atom of 12 clusters of four against free atoms moved by at most 0.09 eV (2%). Heaped less flat moved by at most 0.11 eV (10% of its mean size), but for one case whose new search missed the lowest heap, by 2.0 eV.", "doubts": ["Some of these results are doubtful; see the notes after them."], "note": "Its flat form's atoms differ in height by 1.3 Å, so that form isn't a level layer.", "energies_eV": {"heaped less flat, for the whole cluster (positive if flat is lower)": {"r²SCAN+rVV10": 0.21, "PBEsol": 0.28, "rev-vdW-DF2": 0.37, "HSE06+D3(BJ)": 0.39}, "binding per atom, against lone adatoms": {"r²SCAN+rVV10": 0.53, "PBEsol": 0.45, "rev-vdW-DF2": 0.44, "HSE06+D3(BJ)": 0.6}, "binding of the last atom, against a lone adatom": {"r²SCAN+rVV10": 0.86, "PBEsol": 0.68, "rev-vdW-DF2": 0.63}, "binding per atom, against free atoms": {"r²SCAN+rVV10": 3.19, "PBEsol": 3.34, "rev-vdW-DF2": 3.12, "HSE06+D3(BJ)": 3.33}, "binding against two clusters, of 4 and 2 atoms": {"r²SCAN+rVV10": 1.19, "PBEsol": 1.06, "rev-vdW-DF2": 1.02, "HSE06+D3(BJ)": 1.21}, "binding against two clusters, of 3 and 3 atoms": {"r²SCAN+rVV10": 1.43, "PBEsol": 1.29, "rev-vdW-DF2": 1.24}}, "agreement_on_the_sign": {"heaped less flat, for the whole cluster (positive if flat is lower)": "all 4 methods agree", "binding per atom, against lone adatoms": "all 4 methods agree"}, "structures_in_r²SCAN+rVV10": {"surface_cell_ang": [[11.98, 0.0], [0.0, 11.3]], "flat": {"shape": "three-dimensional", "raised_atoms": 0, "distances_between_neighbours_ang": [2.78, 2.81, 2.89, 2.98, 3.03, 3.31], "each_atom's_nearest_in_the_slab_ang": ["As 2.93, Ga 3.30", "Ga 2.71", "As 2.78, Ga 2.94", "As 2.80, Ga 3.06", "As 2.80, Ga 2.86", "As 2.69"], "heights_over_the_clean_slab's_highest_atom_but_H_ang": [2.48, 2.28, 1.65, 1.2, 1.7, 1.55], "largest_move_of_a_slab_atom_but_H_ang": 0.84, "bader_charge_e": 1.04, "atoms'_Hirshfeld_moments_muB": [0.0, 0.0, 0.0, 0.0, 0.0, 0.0], "moment_of_the_cell_muB": 0.0, "highest_filled_and_lowest_empty_level_on_the_mesh_from_the_vacuum_eV": [-4.89, -3.7], "binding_within_the_cluster_lifted_off_and_frozen_eV": 11.4, "binding_of_that_frozen_cluster_to_the_slab_eV": 7.72, "distance_to_its_periodic_image_ang": 5.3, "atoms_from_its_middle_ang": ["Sn 0.53 0.98 0.67", "Sn 1.75 -1.73 0.47", "Sn -3.64 -2.58 -0.16", "Sn -0.53 3.20 -0.61", "Sn 2.72 2.92 -0.11", "Sn -0.84 -2.78 -0.26"], "nearest_slab_atoms_ang": ["As -0.12 -4.69 -2.01", "Ga 1.72 -0.58 -1.98", "As -4.10 -4.68 -1.92", "As 3.58 1.05 -2.01", "As -0.38 0.84 -2.11", "Ga 1.92 5.01 -1.89", "Ga -2.45 -0.62 -2.00", "Ga -2.09 5.24 -2.28"]}, "heaped": {"shape": "three-dimensional", "raised_atoms": 1, "distances_between_neighbours_ang": [2.85, 2.86, 2.92, 2.99, 3.05, 3.06, 3.08, 3.09], "each_atom's_nearest_in_the_slab_ang": ["Ga 2.60", "As 4.19", "Ga 2.69", "As 2.72, Ga 2.81, As 2.91", "As 2.71", "As 2.78"], "heights_over_the_clean_slab's_highest_atom_but_H_ang": [1.95, 3.68, 2.16, 1.33, 2.31, 2.54], "largest_move_of_a_slab_atom_but_H_ang": 0.88, "bader_charge_e": 0.74, "atoms'_Hirshfeld_moments_muB": [0.0, 0.0, 0.0, 0.0, 0.0, 0.0], "moment_of_the_cell_muB": 0.0, "highest_filled_and_lowest_empty_level_on_the_mesh_from_the_vacuum_eV": [-4.99, -3.84], "binding_within_the_cluster_lifted_off_and_frozen_eV": 12.74, "binding_of_that_frozen_cluster_to_the_slab_eV": 6.17, "distance_to_its_periodic_image_ang": 5.1, "atoms_from_its_middle_ang": ["Sn 0.93 -0.25 -0.38", "Sn -0.18 1.82 1.35", "Sn -2.09 0.10 -0.17", "Sn 0.41 3.73 -1.00", "Sn -1.06 -2.57 -0.02", "Sn 1.98 -2.83 0.21"], "nearest_slab_atoms_ang": ["Ga 0.66 0.79 -2.76", "Ga -3.34 0.92 -2.41", "As -1.36 -3.62 -2.50", "As -1.24 2.36 -2.66", "As 2.45 -3.62 -2.41", "Ga 0.54 6.06 -2.56", "As 2.50 2.41 -2.54"]}}, "states_in_HSE06+D3(BJ)": {"flat": {"moment_of_the_cell_muB": 0.0, "highest_filled_and_lowest_empty_level_on_the_mesh_from_the_vacuum_eV": [-4.96, -3.5]}, "heaped": {"moment_of_the_cell_muB": 0.0, "highest_filled_and_lowest_empty_level_on_the_mesh_from_the_vacuum_eV": [-5.07, -3.64]}, "clean slab": {"band_edges_from_the_vacuum_on_a_2x2_mesh_through_Gamma_eV": [-5.33, -4.0]}, "D3's_part_of_heaped_less_flat_which_can_jump_with_coordination_eV": 0.36}, "lone_adatom": {"binding_against_the_free_atom_eV": {"r²SCAN+rVV10": 2.66, "PBEsol": 2.89, "rev-vdW-DF2": 2.68, "HSE06+D3(BJ)": 2.73}, "in_r²SCAN+rVV10": {"each_atom's_nearest_in_the_slab_ang": ["Ga 2.80, Ga 2.81, As 2.95, As 3.07"], "heights_over_the_clean_slab's_highest_atom_but_H_ang": [0.98], "largest_move_of_a_slab_atom_but_H_ang": 0.4, "bader_charge_e": 0.38, "atoms'_Hirshfeld_moments_muB": [0.0], "moment_of_the_cell_muB": 0.0, "highest_filled_and_lowest_empty_level_on_the_mesh_from_the_vacuum_eV": [-5.09, -3.91]}}, "free_atom's_unpaired_electrons": {"r²SCAN+rVV10": 2.0, "PBEsol": 2.0, "rev-vdW-DF2": 2.0, "HSE06+D3(BJ)": 2.0, "r²SCAN+rVV10 in VASP": 2.0}, "clean_slab_in_r²SCAN+rVV10": {"band_edges_from_the_vacuum_on_a_2x2_mesh_through_Gamma_eV": [-5.17, -4.16]}, "other_runs": "Those of the lone adatom, the clean slab and the other references are in this pair's record of two atoms, and each smaller cluster's in its own.", "notes_on_the_results": {"doubts": ["The program questioned the state or energy of the free atom in PBEsol (fractionally_occupied_shell) and the free atom in rev-vdW-DF2 (fractionally_occupied_shell)."]}, "run_times": ["relaxations with a learned potential, and not DFT, 5 runs (66 atoms): 1 to 8 s each on one shared H100.", "search for a cluster's structures on the learned potential PET-MAD-S v1.6.0 (66 atoms): 496 s on 8 vCPUs (AMD EPYC).", "search for a cluster's structures on the learned potential PET-OMat-S v1.0.0 (66 atoms): 169 s on 8 vCPUs (Intel Xeon).", "r²SCAN+rVV10 points of a first look at a cluster, in our DFT code, 9 runs (66 atoms): 100 to 246 s each on 8 vCPUs (AMD EPYC, AMD EPYC 9755, Intel Xeon).", "r²SCAN+rVV10 points of a first look at a cluster (first steps chosen on PET-MAD-S v1.6.0, corrected to them), in our DFT code, 7 runs (66 atoms): 126 to 414 s each on 8 vCPUs (AMD EPYC 9755, Intel Xeon).", "r²SCAN+rVV10 points of a first look at a cluster (first steps chosen on PET-OMat-S v1.0.0, corrected to them), in our DFT code, 5 runs (66 atoms): 121 to 478 s each on 8 vCPUs (AMD EPYC, AMD EPYC 9755, Intel Xeon).", "r²SCAN+rVV10 points that relax a cluster, in our DFT code (66 atoms): 83 s on 8 vCPUs (Intel Xeon).", "r²SCAN+rVV10 points that relax a cluster (first steps chosen on PET-MAD-S v1.6.0, corrected to them), in our DFT code, 2 runs (66 atoms): 42 to 87 s each on 8 vCPUs (AMD EPYC).", "r²SCAN+rVV10 points that relax a cluster (first steps chosen on PET-OMat-S v1.0.0, corrected to them), in our DFT code (66 atoms): 108 s on 8 vCPUs (AMD EPYC).", "r²SCAN+rVV10 points that relax a cluster, with the search for lower states, in our DFT code (66 atoms): 230 s on 16 vCPUs (AMD EPYC).", "r²SCAN+rVV10 points that relax a cluster, with the search for lower states (first steps chosen on PET-MAD-S v1.6.0, corrected to them), in our DFT code (66 atoms): 188 s on 16 vCPUs (AMD EPYC).", "r²SCAN+rVV10 points that relax a cluster, with the search for lower states (first steps chosen on PET-OMat-S v1.0.0, corrected to them), in our DFT code (66 atoms): 277 s on 16 vCPUs (AMD EPYC).", "PBEsol points that relax a cluster, with the search for lower states, in our DFT code (66 atoms): 129 s on 16 vCPUs (AMD EPYC).", "rev-vdW-DF2 points that relax a cluster, with the search for lower states, in our DFT code (66 atoms): 272 s on 16 vCPUs (Intel Xeon).", "HSE06+D3(BJ) single point of a cluster on its slab, with the search for lower states, in our DFT code, 2 runs (66 atoms): 855 to 921 s each on 32 vCPUs (AMD EPYC, Intel Xeon).", "r²SCAN+rVV10 single points of a cluster lifted off its slab, with the search for lower states, in our DFT code, 2 runs (6 atoms): 94 to 252 s each on 8 vCPUs (AMD EPYC, Intel Xeon).", "PBEsol points that relax a cluster, with the search for lower states (first steps chosen on PET-MAD-S v1.6.0, corrected to them), in our DFT code (66 atoms): 130 s on 16 vCPUs (AMD EPYC).", "rev-vdW-DF2 points that relax a cluster, with the search for lower states (first steps chosen on PET-MAD-S v1.6.0, corrected to them), in our DFT code (66 atoms): 211 s on 16 vCPUs (AMD EPYC)."]}